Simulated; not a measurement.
{"property": "binding of a point defect to a dislocation", "host": "Pt", "host_structure": "fcc", "dislocation": "1/2⟨110⟩ 60° dislocation", "burgers_vector": "1/2⟨110⟩, 2.77 Å long", "line": "⟨110⟩", "glide_plane": "{111}", "defect": "Si in place of Pt", "series": ["Substitutes for Pt, and its vacancy, at the 1/2⟨110⟩ 60° dislocation in Pt, by defect", "Si in place of Pt at the dislocations of Pt, by dislocation", "Substitutional Si at the 1/2⟨110⟩ 60° dislocation in fcc elements, by host"], "definition": "The defect's energy in the perfect crystal less that at its best place found at the core, each over the same cell without it, so that a positive value means attraction. The defect is defined by the atoms added and removed, and may take any shape.", "cell": "A periodic cell of 630 atoms, 8.3 Å long along the line, has two straight dislocations of opposite sign. Each lies 22 Å from the nearest other, and the cell was strained to cancel its mean normal stresses across the line, which leaves shear stresses of up to 0.9 GPa. Like dislocations repeat every 42 Å on a glide plane, which makes a split or spread core narrower than a lone one. One dislocation takes the defect.", "method": "Plane-wave PAW DFT in our DFT code, at 0 K, with no vibrations or spin–orbit coupling. Every run has a cutoff of 330 eV (the middle of its fade, and below the program's default for many elements), with our DFT code's larger frozen core for Pt, and Gaussian smearing of 0.25 eV. PBEsol relaxed the structures, at its own lattice. The values in r²SCAN and RPBE are single points on those, scaled to each one's own volume. Each supercell's energy follows our DFT code's search for lower electronic states, magnetic ones included. The reference is a perfect supercell of 243 atoms with the same length along the line. Forces are under 0.02 eV/Å, with the atoms over 11 Å across the line from the defect held, on a 1×1×2 k-mesh that is shifted by a quarter step. Half-shifted meshes of 2×2×8 and 3×3×8 in the two cells, run from the same moments with no new search, change PBEsol's binding by -0.05 eV, which is added to each method's value. They also decide between places within 0.08 eV.", "search": "At the core the learned potential PET-MAD made 37 relaxations, from unlike sites and from random leaps. DFT relaxed 5 structures: the lowest of those and some sites picked for their strain or bonding. The perfect crystal was searched likewise, with 1 in DFT.", "known_errors": "This kind of calculation narrowly missed its check against measurements. r²SCAN gave 9 of 13 bindings within a factor of 1.5 (median error 18%), while H in Al, N in Fe, O in Ta and Ag in Al were 36 to 70% too weak. Differences between like cases had 13 of 16 signs right, but a median error of 53%, where 50% was allowed. That covers only the hosts Al, Fe, Ni, Cu, Ag, Ta and W. In a test with embedded-atom potentials, this cell bound a vacancy 15% more strongly in Al and 26% more strongly in Cu than a cell over twice as wide. In 5 DFT repeats, a line at least half as long again changed the binding by 0.015 eV (3%) on average. In 11 random cases, a search twice as wide and from another seed changed none by over 0.03 eV (3%). On nine bindings in Al, Cu, Mo and W, eight of them in smaller cells, r²SCAN in VASP differed by 0.012 eV (2%) on average, and by at most 0.035 eV (9%). On 27 in Al, Nb and Ta it differed by 0.029 eV (4%) on average, and most for Fe, whose moments differed too: by 0.12 eV (14%) in Ta, and by 0.23 eV in Nb, where our DFT code found no binding. In 58 tests of r²SCAN, PBEsol and RPBE on small cells, these settings gave forces within 0.5% of those at 600 eV with the default cores.", "binding_energy_eV": {"PBEsol": 0.79, "r²SCAN": 1.07, "RPBE": 0.94}, "agreement": "All find attraction. They span 0.28 eV, or 30% of their mean size.", "by_place": {"about": "PBEsol's binding at each unlike place that it relaxed, on the relaxations' mesh, plus the finer meshes' change of the best place's binding. So the other rows can be 0.1 eV off.", "columns": ["x from the core's middle (Å)", "y", "the clean site's volume (% over the crystal's)", "nearest atoms", "binding (eV)"], "rows": [[1.2, 2.2, 7.7, "6 Pt at 2.31–2.79 Å", 0.79], [2.5, -0.5, -0.4, "10 Pt at 2.43–2.85 Å", 0.56], [0.2, -0.6, -1.1, "10 Pt at 2.43–2.82 Å", 0.53], [-2.0, -0.3, -1.8, "11 Pt at 2.47–2.97 Å", 0.44], [-7.7, -11.7, -0.2, "12 Pt at 2.64–2.83 Å", 0.01, "between the dislocations"]]}, "structures_in_PBEsol": {"about": "Of the main states. Atoms are given in Å from the guest, with z along the line, and at the core y normal to {111}. The crystal's nearest neighbours are 2.77 Å apart. A Löwdin charge depends on its basis, and suits only a comparison of the two places.", "clean_core": {"atoms_unlike_the_crystal's_by_common_neighbour_analysis_in_2.77_ang_of_line": {"hcp": 4, "other": 3}}, "at_the_core": {"ang_from_the_core's_middle": 2.6, "side": "away from the extra half-plane (stretched)", "clean_site's_Voronoi_volume_percent_over_the_crystal's": 7.7, "nearest_atoms": "6 Pt at 2.31–2.79 Å", "ang_off_its_site": 0.47, "host_atoms_that_moved_over_0.3_bonds": 1, "Lowdin_charge_e": -0.11, "moment_added_to_the_cell_muB": 0.0, "atoms": ["Si 0.00 0.00 0.00", "Pt -0.93 -1.71 1.24", "Pt -0.41 -0.33 -2.33", "Pt 1.30 1.83 0.83", "Pt -1.37 1.78 -0.93", "Pt 2.38 -0.28 -0.47", "Pt -1.30 1.69 1.80", "Pt 1.26 -2.64 -0.09", "Pt 1.31 1.86 -1.99", "Pt -0.98 -2.70 -1.34", "Pt -0.10 -0.25 3.28", "Pt 2.47 -0.26 2.32", "Pt -3.18 -0.34 -1.25", "Pt -3.24 -0.33 1.55", "Pt 1.21 -2.59 2.63", "Pt 2.40 -0.26 -3.23", "Pt 1.26 -2.60 -2.86", "Pt 0.35 4.01 -0.66", "Pt -3.18 -2.66 0.11"]}, "in_the_perfect_crystal": {"nearest_atoms": "12 Pt at 2.71–2.74 Å", "ang_off_its_site": 0.01, "host_atoms_that_moved_over_0.3_bonds": 0, "Lowdin_charge_e": -0.21, "moment_added_to_the_cell_muB": 0.0, "atoms": ["Si 0.00 0.00 0.00", "Pt -1.56 -2.21 -0.01", "Pt 1.57 2.21 -0.01", "Pt -2.35 0.00 1.35", "Pt 0.01 0.00 2.71", "Pt -0.78 2.22 1.35", "Pt 0.79 -2.22 1.35", "Pt 2.36 0.00 1.36", "Pt -2.36 0.00 -1.38", "Pt 2.36 0.00 -1.37", "Pt 0.79 -2.22 -1.38", "Pt -0.79 2.22 -1.38", "Pt 0.00 0.00 -2.74", "Pt -1.60 -2.27 2.76", "Pt 1.61 2.27 2.77", "Pt -3.20 2.27 -0.01", "Pt 3.21 -2.27 -0.01", "Pt 1.60 2.27 -2.79", "Pt -1.60 -2.27 -2.79"]}}, "run_times": ["PBEsol relaxation of the host alone in the dipole's cell, with a search for lower electronic states, in our DFT code (630 atoms): 167 s on one H200.", "a search of a defect's sites and shapes, with the learned potential PET-MAD, 2 runs (243 to 630 atoms): 160 to 269 s each on 16 vCPUs (Intel Xeon).", "PBEsol relaxation of the defect in the dipole's cell, with a search for lower electronic states, in our DFT code, 5 runs (630 atoms): 163 to 187 s each on one H100.", "PBEsol relaxation of the host after the guest has left, in the dipole's cell, with a search for lower electronic states, in our DFT code (630 atoms): 177 s on one H100.", "PBEsol single point of the host alone in the dipole's cell, on a finer mesh, in our DFT code (630 atoms): 90 s on one H200.", "PBEsol single point of the defect in the dipole's cell, on a finer mesh, in our DFT code (630 atoms): 166 s on one H100.", "r²SCAN single point of the defect in the dipole's cell, with a search for lower electronic states, in our DFT code (630 atoms): 269 s on one H100.", "r²SCAN single point of the host alone in the dipole's cell, with a search for lower electronic states, in our DFT code (630 atoms): 267 s on one H100.", "RPBE single point of the defect in the dipole's cell, with a search for lower electronic states, in our DFT code (630 atoms): 142 s on one H100.", "RPBE single point of the host alone in the dipole's cell, with a search for lower electronic states, in our DFT code (630 atoms): 136 s on one H100.", "PBEsol relaxation of the host alone in the perfect supercell, with a search for lower electronic states, in our DFT code (243 atoms): 576 s on 16 vCPUs (AMD EPYC).", "PBEsol relaxation of the defect in the perfect supercell, with a search for lower electronic states, in our DFT code (243 atoms): 27 s on one H100.", "PBEsol single point of the host alone in the perfect supercell, on a finer mesh, in our DFT code (243 atoms): 25 s on one H200.", "PBEsol single point of the defect in the perfect supercell, on a finer mesh, in our DFT code (243 atoms): 28 s on one H100.", "r²SCAN single point of the defect in the perfect supercell, with a search for lower electronic states, in our DFT code (243 atoms): 41 s on one H100.", "r²SCAN single point of the host alone in the perfect supercell, with a search for lower electronic states, in our DFT code (243 atoms): 1,167 s on 16 vCPUs (AMD EPYC).", "RPBE single point of the defect in the perfect supercell, with a search for lower electronic states, in our DFT code (243 atoms): 24 s on one H100.", "RPBE single point of the host alone in the perfect supercell, with a search for lower electronic states, in our DFT code (243 atoms): 668 s on 16 vCPUs (AMD EPYC)."]}